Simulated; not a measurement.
{"formula": "Y2PtSi3", "space_group": "Imm2", "property": "plasma frequency and Fermi velocity", "method": {"name": "r²SCAN", "program": "The DFT code and BoltzTraP2 26.3.1", "known_error": "In our tests on 28 metals, its plasma frequencies missed the measured ones by 13% in the median and were mostly too high, most of all in the magnets Fe and FeSn, at 1.7 and 2.6 times the measured."}, "notes": ["BoltzTraP2 interpolated the bands from 278 irreducible k-points. The sums over the Fermi surface are at 300 K, without spin–orbit coupling. The plasma frequency is Drude's, unscreened. All electrons are taken to have one mean free path λ, which isn't calculated. Correlations that make electrons heavier are left out."], "structure": {"cell": {"a": 4.004, "b": 4.12, "c": 14.15}, "sites": [["Y", "2a", 0, 0, 0], ["Y", "2b", 0, 0.5, 0.2563], ["Pt", "2a", 0, 0, 0.5869], ["Si", "2a", 0, 0, 0.4225], ["Si", "2b", 0, 0.5, 0.6688], ["Si", "2b", 0, 0.5, 0.8332]], "relaxed_in": "r²SCAN", "starting_structure": "a guess, made by putting other elements into another crystal's structure, and relaxing or resizing it with learned potentials"}, "values": {"plasma_frequency_eV": 3.74, "rms_fermi_velocity_1e5_m_per_s": 5.23, "resistivity_times_mean_free_path_1e-16_ohm_m2": 20.0, "lowest_plasma_frequency_eV": 3.45, "highest_plasma_frequency_eV": 4.19, "resistivity_times_mean_free_path_along_best_axis_1e-16_ohm_m2": 16.4, "resistivity_times_mean_free_path_along_worst_axis_1e-16_ohm_m2": 23.3}, "ground_state": {"method": "r²SCAN", "program": "dft", "energy_above_hull_meV_per_atom": 63, "magnetic_order": "none"}, "notes_on_the_results": {"notes": ["The plasma frequency is 4.19 eV along a, 3.55 along b and 3.45 along c, with a root mean square of 3.74. On their own k-mesh, these sums have 0.38 states per eV and atom at the Fermi level.", "The resistivity times λ is 16.4 × 10⁻¹⁶ Ω m² along a, 21.8 along b and 23.3 along c, with a harmonic mean of 20.0.", "The remaining notes are on the crystal's structure and ground state.", "The crystal lies 63 meV per atom above another structure of this formula, one built by analogy with a form of Y₂PdSi₃, in space group P6/mmm."]}, "run_times": {"this_property": ["r²SCAN single point with band energies (6 atoms, 392 k-points, bands at 130 k-points): 19 s on 4 vCPUs (Intel Xeon).", "r²SCAN single point with band energies, 2 runs (6 atoms, 392 k-points): 11 s (bands at 278 k-points) and 15 s (bands at 320 k-points) on 16 vCPUs (Intel Xeon).", "BoltzTraP2, band interpolation and Boltzmann transport, 2 runs (6 atoms, 3 bands): 4 s (130 irreducible k-points) and 4 s (278 irreducible k-points) on 4 vCPUs (AMD EPYC).", "Together these used 8.7 vCPU-minutes."]}}